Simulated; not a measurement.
{"series": "Core-level shifts of P in quartz-type GeO₂", "what_changes": "its site, its partner and the charge", "about": "These values are gathered from the members' own records, and the series may have further members that aren't given here. A pair of members is compared in the methods that have both. The methods disagree on it if two put it in opposite orders, each by more than any stated margin, and it's otherwise too close to tell if one is within that margin. Signs are counted likewise. A percentage is null where the mean size is within the margin. Agreement between methods doesn't show that they're right.", "quantities": [{"quantity": "its P 2p shift, against the line of P_Ge(+1) in the same crystal, in eV", "methods_and_checks": ["Each is a ΔSCF shift in VASP, with a whole core hole, on r²SCAN's structure in a cell of 126 sites, and is positive for a higher binding energy. A small v is a vacancy. This method missed its lab check: r²SCAN's shifts of hosts' atoms were a mean 56% off those measured for the same bonds at surfaces, at interfaces and in films, mostly too large at charged defects and too small at neutral ones, and its shifts of guests were 89% off. That of Si–H in silicon had the wrong sign, and no metal's line was checked. In our tests on a few gas molecules, the frozen core of this PAW file for P made P 2p shifts about 8% larger than all-electron ΔSCF's in PySCF."], "members": [{"member": "Al_Ge–P_Ge(0)", "note": "The P has 4 O at 1.50 to 1.56 Å.", "r²SCAN": -0.88, "HSE06": -0.9, "PBEsol": -0.85}, {"member": "Hf_Ge–P_Ge(+1)", "note": "The P has 4 O at 1.52 to 1.55 Å.", "r²SCAN": -0.21, "HSE06": -0.22, "PBEsol": -0.2}, {"member": "N_O–P_Ge(0)", "note": "The P has 1 N at 1.54 Å and 3 O at 1.58 to 1.59 Å.", "r²SCAN": -2.06, "HSE06": -2.08, "PBEsol": -1.95}, {"member": "P_Ge–Y_Ge(0)", "note": "The P has 4 O at 1.49 to 1.57 Å.", "r²SCAN": -1.14, "HSE06": -1.17, "PBEsol": -1.11}, {"member": "P_Ge–v_Ge(-1)", "note": "The P has 4 O at 1.47 to 1.60 Å.", "r²SCAN": -2.84, "HSE06": -2.88, "PBEsol": -2.76}, {"member": "P_Ge–v_Ge(-3)", "note": "The P has 4 O at 1.47 to 1.60 Å.", "r²SCAN": -3.62, "HSE06": -3.65, "PBEsol": -3.54}, {"member": "P_Ge–v_O(-1)", "note": "The P has 4 O at 1.48 to 1.59 Å.", "r²SCAN": -2.19, "HSE06": -2.21, "PBEsol": -2.11}], "agreement": {"margin": 0.1, "all methods": {"on_each_member's_sign": {"agree": 7, "disagree": 0}, "on_each_pair's_order": {"agree": 21, "disagree": 0}}, "HSE06 against r²SCAN": {"on_each_member's_sign": {"agree": 7, "disagree": 0}, "on_each_pair's_order": {"agree": 21, "disagree": 0}, "mean_difference": -0.0243, "mean_absolute_difference_as_percent_of_the_mean_size": 1.3, "mean_absolute_difference_in_changes_between_members_as_percent_of_their_mean_size": 0.8}, "PBEsol against r²SCAN": {"on_each_member's_sign": {"agree": 7, "disagree": 0}, "on_each_pair's_order": {"agree": 21, "disagree": 0}, "mean_difference": 0.06, "mean_absolute_difference_as_percent_of_the_mean_size": 3.2, "mean_absolute_difference_in_changes_between_members_as_percent_of_their_mean_size": 3.0}}}]}